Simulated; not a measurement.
{"formula": "SrInTaO5", "space_group": "C2/c", "property": "band gap", "method": {"name": "HSE06, without phonons or spin–orbit coupling, but for the values that name the coupling", "program": "dft"}, "notes": ["HSE06's band edges were sought on its k-mesh, at points where the ground state's bands lie at or near their edges, and where its own levels pointed to a narrower gap. So a place that symmetry doesn't fix is usually taken from those bands, and is only rough.", "The change that spin–orbit coupling makes to the gap is from HSE06 made self-consistent with it.", "Coordinates of k are in the reciprocal axes of the conventional cell."], "structure": {"cell": {"a": 7.091, "b": 9.601, "c": 7.678, "beta": 113.99}, "sites": [["Sr", "4e", 0, 0.3234, 0.25], ["In", "4e", 0, 0.6885, 0.25], ["Ta", "4a", 0, 0, 0], ["O", "4e", 0, 0.0516, 0.25], ["O", "8f", 0.0956, 0.196, 0.5801], ["O", "8f", 0.2068, 0.4515, 0.9198]], "relaxed_in": "r²SCAN", "starting_structure": "a guess, made by putting other elements into a known structure and scaling its cell"}, "values": {"band_gap_eV": 4.36, "gap_type": "indirect, but nearly direct", "valence_top_at": "near k = (0.29, 0, −0.15)", "conduction_bottom_at": "Γ", "least_direct_gap_eV": 4.39, "least_direct_gap_at": "Γ", "band_gap_with_spin_orbit_eV": 4.36, "gap_type_with_spin_orbit": "indirect", "least_direct_gap_with_spin_orbit_eV": 4.39}, "ground_state": {"method": "r²SCAN", "program": "dft", "energy_above_hull_meV_per_atom": 105, "band_gap_eV": 3.3, "band_gap_with_spin_orbit_eV": 3.3, "magnetic_order": "none"}, "notes_on_the_results": {"notes": ["At their nearest, the two edges' k-points lie 0.25 Å⁻¹ apart."], "on_the_method": {"known_error": "In our tests on 35 oxides of early transition metals to which it gave over 4 eV, HSE06's gap was always wider than the measured one, mostly an edge of absorption, by 1.0 eV on average."}}, "run_times": {"this_property": ["HSE06 single point with band energies, 2 runs (16 atoms): 16 s (18 k-points, bands at 1 k-point) and 25 s (24 k-points, bands at 3 k-points) on 16 vCPUs (AMD EPYC).", "HSE06+SOC single point with band energies (16 atoms, 18 k-points, bands at 1 k-point): 1.9 min on 16 vCPUs (AMD EPYC).", "Together these used 42 vCPU-minutes."]}}